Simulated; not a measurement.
{"material": "amorphous Si₉₂La₈ oxide", "family": "silicate, aluminate and oxynitride glasses", "design": {"Al": 0, "Mg": 0, "Sr": 0, "La": 8, "Y": 0, "Sc": 0, "Ta": 0, "Ti": 0, "nitrogen": 0}, "nominal_atomic_percent": {"Si": 31.08, "La": 2.7, "O": 66.22}, "method": "One small cell of this glass, which a learned potential quenched from the melt. r²SCAN in the DFT code relaxed the atoms without spin, in a cell whose volume the potential had set, and HSE06 was run on the result. A gap lies between a cell's highest filled and lowest empty levels at Γ, so tail and defect states count. The formation energy is from the elements' crystals and O₂ and N₂ molecules, with no correction. The quench is many orders of magnitude faster than any real melt's, and the glass has no hydrogen or pores, so a deposited film may be denser or lighter. This composition may crystallise or unmix when it is really melted.", "check_against_measurements": "None of these values has been checked against measurements.", "atoms_in_the_cell": {"La": 2, "O": 53, "Si": 25}, "shows_crystalline_order": false, "formation_energy_ev_per_atom": -3.0, "r2scan_gap_ev": 5.307, "hse06_gap_ev": 6.435, "relaxation": {"converged": true, "steps": 7, "energy_change_ev": -0.107, "largest_force_left_ev_per_angstrom": 0.054}, "structure_from_the_learned_potential": {"cubic_cell_side_angstrom": 10.706, "positions_angstrom": {"La": [[6.411, 5.303, 3.508], [8.42, 8.436, 2.995]], "O": [[8.235, 3.799, 10.459], [7.315, 9.382, 9.914], [9.698, 7.289, 1.588], [3.305, 10.138, 9.653], [8.518, 1.751, 8.788], [3.508, 7.549, 10.358], [0.617, 8.567, 3.024], [6.159, 0.899, 0.182], [7.29, 7.127, 4.865], [3.196, 8.875, 5.546], [9.143, 6.379, 6.541], [3.901, 5.259, 0.756], [10.281, 4.288, 5.559], [2.31, 3.913, 9.882], [4.222, 2.678, 0.517], [9.009, 8.835, 5.532], [0.698, 8.682, 6.618], [0.399, 3.154, 3.392], [6.186, 2.49, 4.499], [10.57, 3.323, 9.403], [4.036, 1.66, 8.35], [4.646, 5.157, 4.862], [6.0, 2.908, 7.136], [0.237, 5.92, 3.476], [6.572, 3.08, 1.625], [3.825, 7.409, 2.222], [6.444, 7.336, 2.281], [7.433, 8.018, 7.524], [4.752, 4.115, 9.086], [7.675, 4.284, 5.572], [5.029, 9.134, 3.637], [1.616, 1.409, 9.351], [2.321, 10.641, 7.276], [8.765, 4.196, 7.867], [4.484, 0.484, 5.029], [2.003, 4.715, 4.847], [3.5, 3.684, 6.748], [7.704, 10.089, 1.745], [8.305, 4.772, 2.343], [8.114, 1.735, 6.16], [0.324, 0.564, 2.445], [9.705, 10.678, 7.23], [2.573, 10.273, 3.446], [5.309, 9.279, 0.956], [1.586, 6.62, 1.286], [2.775, 8.117, 8.022], [3.609, 2.824, 4.218], [5.209, 8.734, 8.571], [9.19, 2.327, 1.741], [1.006, 2.551, 0.951], [7.033, 10.57, 7.631], [4.952, 1.249, 2.548], [0.231, 10.465, 4.823]], "Si": [[8.144, 3.53, 1.363], [6.673, 10.096, 0.531], [5.17, 8.312, 2.246], [3.156, 6.693, 0.951], [5.483, 1.955, 1.187], [0.531, 4.519, 4.263], [8.338, 0.818, 7.489], [2.257, 9.065, 6.846], [4.551, 3.102, 7.819], [3.811, 9.84, 4.415], [0.041, 2.15, 2.172], [0.391, 7.051, 2.298], [0.964, 10.135, 3.4], [2.832, 0.632, 8.658], [9.027, 4.79, 6.408], [8.123, 7.564, 6.152], [3.826, 4.018, 10.422], [8.997, 3.262, 9.153], [6.974, 2.822, 5.873], [1.191, 2.776, 10.087], [3.741, 8.632, 9.211], [6.739, 9.173, 8.415], [3.456, 4.155, 5.182], [10.284, 9.706, 6.086], [4.784, 1.75, 4.065]]}}, "structure_relaxed_by_dft": {"cubic_cell_side_angstrom": 10.706, "positions_angstrom": {"La": [[6.442, 5.373, 3.552], [8.451, 8.51, 3.007]], "O": [[8.211, 3.813, 10.454], [7.38, 9.412, 9.963], [9.687, 7.314, 1.602], [3.357, 10.135, 9.62], [8.501, 1.733, 8.807], [3.463, 7.561, 10.337], [0.621, 8.563, 3.05], [6.141, 0.906, 0.159], [7.276, 7.188, 4.907], [3.138, 8.894, 5.481], [9.151, 6.351, 6.531], [3.857, 5.263, 0.713], [10.256, 4.253, 5.522], [2.287, 3.855, 9.878], [4.233, 2.7, 0.506], [9.058, 8.812, 5.562], [0.716, 8.696, 6.692], [0.378, 3.156, 3.353], [6.152, 2.515, 4.53], [10.555, 3.25, 9.459], [4.024, 1.693, 8.369], [4.605, 5.163, 4.817], [5.988, 2.925, 7.165], [0.216, 5.915, 3.465], [6.58, 3.092, 1.62], [3.859, 7.389, 2.192], [6.483, 7.394, 2.299], [7.528, 8.008, 7.596], [4.703, 4.155, 9.059], [7.662, 4.281, 5.593], [4.996, 9.16, 3.592], [1.602, 1.343, 9.353], [2.376, 10.64, 7.266], [8.812, 4.153, 7.862], [4.455, 0.498, 5.004], [1.975, 4.713, 4.841], [3.485, 3.655, 6.704], [7.641, 10.159, 1.803], [8.328, 4.746, 2.364], [8.081, 1.724, 6.174], [0.243, 0.531, 2.478], [9.713, 10.703, 7.229], [2.555, 10.321, 3.4], [5.305, 9.279, 0.922], [1.576, 6.631, 1.298], [2.87, 8.118, 7.967], [3.58, 2.829, 4.172], [5.284, 8.688, 8.629], [9.192, 2.313, 1.678], [1.041, 2.453, 0.97], [7.052, 10.539, 7.651], [4.978, 1.268, 2.542], [0.256, 10.445, 4.851]], "Si": [[8.152, 3.54, 1.363], [6.673, 10.119, 0.55], [5.181, 8.32, 2.22], [3.138, 6.7, 0.933], [5.498, 1.972, 1.178], [0.51, 4.512, 4.237], [8.332, 0.812, 7.499], [2.282, 9.073, 6.836], [4.521, 3.126, 7.808], [3.783, 9.866, 4.372], [0.016, 2.12, 2.162], [0.371, 7.054, 2.299], [0.954, 10.123, 3.41], [2.852, 0.627, 8.654], [9.031, 4.764, 6.402], [8.151, 7.563, 6.179], [3.798, 4.016, 10.398], [8.991, 3.238, 9.173], [6.951, 2.834, 5.895], [1.188, 2.703, 10.104], [3.783, 8.626, 9.201], [6.807, 9.155, 8.474], [3.439, 4.151, 5.145], [10.305, 9.698, 6.119], [4.772, 1.771, 4.057]]}}, "run_times": ["a learned potential's quench at 7 K/ps in LAMMPS, 4 melts to a run, 4 runs (400 to 402 atoms): 4,200 to 4,970 s each on 4 vCPUs (AMD EPYC, Intel Xeon).", "a learned potential's quench of 6 small cells in LAMMPS (80 atoms): 212 s on 4 vCPUs (AMD EPYC).", "r²SCAN relaxation, 6 runs (80 atoms): 31 to 112 s each on 16 vCPUs (AMD EPYC, Intel Xeon).", "r²SCAN single point, 6 runs (80 atoms): 5 to 7 s each on 16 vCPUs (AMD EPYC).", "HSE06 single point, 6 runs (80 atoms): 11 to 45 s each on 16 vCPUs (AMD EPYC, Intel Xeon)."]}